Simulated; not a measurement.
{"formula": "Sr(AsF6)F", "space_group": "P-1", "property": "orbital make-up of the electronic states", "method": {"name": "r²SCAN, with Löwdin's projections of the states", "program": "our DFT code", "known_error": "In our tests on 61 crystals, our DFT code and VASP agreed within 0.05 eV on a centre and 1 point on a share nine times in ten, but another choice of orbitals often changes a share by 10 to 60% of itself, and typically moves a centre by 0.1 eV, or by 0.3 for an early metal's d and 0.7 for a metal's p."}, "notes": ["Our DFT code projects the states on free atoms' orbitals, made orthogonal by Löwdin's method, and our own script averages over energy, so counts and shares are approximate.", "A shell's centre is the mean energy of the middle 80% of its filled states, over all its element's atoms, and its marks are the means around their 10% and 90% points. Its count includes its share of the bonds, so a formally empty shell has one too.", "What a shell has below the lowest energy that is counted, as in the 2s bands of N, O and F, is left out, so its count can be short.", "Energies are from the valence-band top, and states are counted down to −12 eV, or −17 for As 4s. A shell may have gaps between its marks, so its centre is a mean and needn't be a level. Weight in a distant band can pull a mark far out, and the centre too.", "The shares of the highest filled and the lowest empty state are means over any states that are degenerate with them. Those within 0.3 eV can differ, since a flatter band nearby can outweigh that state.", "The rest of the states lies in shells that aren't named, such as most elements' outer s, or in no orbital, as between the atoms. Most metals' empty p shells aren't projected on, so their neighbours' counts and shares take in part of that weight.", "The empty d shell of Sr is projected on for the shares, and not for the counts.", "The d shell of Sr is wide enough to take in part of the neighbours' states, so its weight in the filled states can be too high.", "The remaining notes are on the crystal's structure and ground state.", "The gap of a halide in r²SCAN is typically 25 to 35% too narrow, by our tests."], "caution": "The crystal's structure or ground state is in some doubt; see the notes after the results.", "values": {"filled_shells": {"As 4s": {"electrons_per_atom": 0.6, "centre_eV": -9.45, "lower_mark_eV": -9.5, "upper_mark_eV": -9.4}, "As 4p": {"electrons_per_atom": 0.9, "centre_eV": -5.72, "lower_mark_eV": -5.9, "upper_mark_eV": -4.9}, "F 2p": {"electrons_per_atom": 5.6, "centre_eV": -2.5, "lower_mark_eV": -5.4, "upper_mark_eV": -0.7}}, "shares_within_0.3_eV_of_the_valence_band_top_percent": {"F 2p": 97, "Sr 4d": 2, "the rest": 2}, "shares_within_0.3_eV_of_the_conduction_band_bottom_percent": {"As 4s": 39, "F 2p": 33, "Sr 4d": 3, "the rest": 25}, "shares_of_the_highest_filled_state_percent": {"F 2p": 96, "Sr 4d": 1, "the rest": 3}, "shares_of_the_lowest_empty_state_percent": {"As 4s": 36, "F 2p": 30, "Sr 4d": 2, "the rest": 32}}, "structure": {"cell": {"a": 4.654, "b": 7.202, "c": 7.759, "alpha": 104.43, "beta": 84.95, "gamma": 98.4}, "sites": [["Sr", "2i", 0.2399, 0.3203, 0.337], ["As", "2i", 0.3333, 0.1844, 0.8161], ["F", "2i", 0.1051, -0.0289, 0.8239], ["F", "2i", 0.1914, 0.1811, 0.6139], ["F", "2i", 0.0735, 0.3196, 0.9322], ["F", "2i", 0.2549, 0.6012, 0.5863], ["F", "2i", 0.433, 0.6076, 0.2], ["F", "2i", 0.5272, 0.8094, 0.9808], ["F", "2i", 0.4057, -0.0434, 0.2968]], "relaxed_in": "r²SCAN", "starting_structure": "a guess, made by putting other elements into another crystal's structure, and relaxing or resizing it with learned potentials"}, "ground_state": {"method": "r²SCAN", "program": "our DFT code", "energy_above_hull_meV_per_atom": 0, "magnetic_order": "none"}, "notes_on_the_results": {"notes": ["The remaining notes are on the crystal's structure and ground state.", "The crystal's relaxation moved far from the starting structure."]}, "run_times": {"this_property": ["Our DFT code, r²SCAN single point with density of states, 2 runs (18 atoms, 96 k-points, 768-point k-mesh for the density of states): 53 to 54 s each on 16 vCPUs (AMD EPYC).", "Of these, the runs added for the analysis of the shells (methods run: r²SCAN) used 14 vCPU-minutes.", "Of these, the runs added for the analysis of the band edges (methods run: r²SCAN) used 14 vCPU-minutes.", "A calculation may also rest on runs that weren't added for it."]}}